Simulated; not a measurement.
{"formula": "Ta3P6TeO24", "space_group": "R3", "property": "orbital make-up of the electronic states", "method": {"name": "r²SCAN, with Löwdin's projections of the states", "program": "our DFT code", "known_error": "In our tests on 61 crystals, our DFT code and VASP agreed within 0.05 eV on a centre and 1 point on a share nine times in ten, but another choice of orbitals often changes a share by 10 to 60% of itself, and typically moves a centre by 0.1 eV, or by 0.3 for an early metal's d and 0.7 for a metal's p."}, "notes": ["Our DFT code projects the states on free atoms' orbitals, made orthogonal by Löwdin's method, and our own script averages over energy, so counts and shares are approximate.", "A shell's centre is the mean energy of the middle 80% of its filled states, over all its element's atoms, and its marks are the means around their 10% and 90% points. Its count includes its share of the bonds, so a formally empty shell has one too.", "Energies are from the valence-band top, and states are counted down to −12 eV, or −17 for Te 5s. A shell may have gaps between its marks, so its centre is a mean and needn't be a level. Weight in a distant band can pull a mark far out, and the centre too.", "The shares of the highest filled and the lowest empty state are means over any states that are degenerate with them. Those within 0.3 eV can differ, since a flatter band nearby can outweigh that state.", "The rest of the states lies in shells that aren't named, such as most elements' outer s, or in no orbital, as between the atoms. Most metals' empty p shells aren't projected on, so their neighbours' counts and shares take in part of that weight.", "These states are calculated without spin–orbit coupling, which would split Ta 5d and Te 5p.", "The remaining notes are on the crystal's structure and ground state.", "The magnetic orders were compared without spin–orbit coupling, which is strong on Ta, and can change which is lowest.", "r²SCAN can choose the wrong magnetic order, or give one to a crystal that really has none."], "caution": "Some of these results are doubtful; see the notes after them.", "values": {"filled_shells": {"Ta 5d": {"electrons_per_atom": 2.1, "centre_eV": -7.68, "lower_mark_eV": -10.8, "upper_mark_eV": -2.1}, "P 3p": {"electrons_per_atom": 1.0, "centre_eV": -9.31, "lower_mark_eV": -11.0, "upper_mark_eV": -6.3}, "Te 5s": {"electrons_per_atom": 1.7, "centre_eV": -11.54, "lower_mark_eV": -15.7, "upper_mark_eV": -3.5}, "Te 5p": {"electrons_per_atom": 1.3, "centre_eV": -9.61, "lower_mark_eV": -11.0, "upper_mark_eV": -5.7}, "O 2p": {"electrons_per_atom": 4.7, "centre_eV": -6.86, "lower_mark_eV": -10.1, "upper_mark_eV": -4.7}}, "shares_within_0.3_eV_of_the_valence_band_top_percent": {"Ta 5d": 73, "O 2p": 16, "P 3p": 5, "Te 5p": 1, "the rest": 6}, "shares_within_0.3_eV_of_the_conduction_band_bottom_percent": {"Ta 5d": 71, "O 2p": 17, "P 3p": 5, "Te 5p": 1, "the rest": 6}, "shares_of_the_highest_filled_state_percent": {"Ta 5d": 73, "O 2p": 17, "P 3p": 4, "Te 5p": 1, "the rest": 5}, "shares_of_the_lowest_empty_state_percent": {"Ta 5d": 71, "O 2p": 14, "P 3p": 7, "Te 5p": 1, "the rest": 7}, "other_spins_edge_below_the_valence_band_top_eV": 3.43, "other_spins_edge_above_the_conduction_band_bottom_eV": 0.1, "top_and_bottom_have_opposite_spins": false}, "structure": {"cell": {"a": 8.737, "c": 22.33}, "sites": [["Ta", "3a", 0, 0, 0], ["Ta", "3a", 0, 0, 0.2149], ["Ta", "3a", 0, 0, 0.4973], ["P", "9b", -0.0028, 0.7161, 0.6065], ["P", "9b", 0.0158, 0.2831, 0.1053], ["Te", "3a", 0, 0, 0.7129], ["O", "9b", 0.0199, 0.1893, 0.163], ["O", "9b", 0.0134, 0.8234, 0.5499], ["O", "9b", 0.0723, 0.2157, 0.0514], ["O", "9b", 0.0759, 0.2419, 0.7649], ["O", "9b", 0.1459, 0.6701, 0.9298], ["O", "9b", 0.156, 0.4799, 0.114], ["O", "9b", 0.1863, 0.7382, 0.3249], ["O", "9b", 0.1747, 0.7301, 0.6192]], "relaxed_in": "r²SCAN", "starting_structure": "a guess, made by putting other elements into another crystal's structure, and relaxing or resizing it with learned potentials"}, "ground_state": {"method": "r²SCAN", "program": "our DFT code", "energy_above_hull_meV_per_atom": 23, "magnetic_order": "ferromagnetic"}, "notes_on_the_results": {"notes": ["What a shell has below the lowest energy that is counted, as in the 2s bands of N, O and F, is left out, so its count can be short. That limit may run through a band here, so the marks and centres of P 3p, Te 5p and O 2p may depend on it.", "The remaining notes are on the crystal's structure and ground state.", "Without a U, the gap in r²SCAN of a compound with moments on an open d shell can be several times too narrow."]}, "run_times": {"this_property": ["Our DFT code, r²SCAN single point with density of states (34 atoms, 4×4×4 k-mesh, 8×8×8 k-mesh for the density of states, spin-polarised): 4.1 min on 16 vCPUs (AMD EPYC)."]}}